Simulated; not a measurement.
{"series": "Thermal ALD on HfSi(210) from HfCl4", "what_changes": "the co-reactant", "about": "These values are gathered from the members' own records, and the series may have further members that aren't given here. A pair of members is compared in the methods that have both. The methods disagree on it if two put it in opposite orders, each by more than any stated margin, and it's otherwise too close to tell if one is within that margin. Signs are counted likewise. A percentage is null where the mean size is within the margin. Agreement between methods doesn't show that they're right.", "quantities": [{"quantity": "the width of the film's window of self-limited growth up to 400 °C, in K (25 for each temperature in it)", "methods_and_checks": ["Our own mean-field simulations of thermal ALD on one face of the film, every 25 °C from 50 to 650 °C, with rate constants from plane-wave DFT: rev-vdW-DF2's structures and vibrations, and each functional's single points. Doses are 10 Pa of the precursor for 2 s and 100 Pa of each co-reactant for 10 s. optB88-vdW is close kin to rev-vdW-DF2, and RPBE has no dispersion, which can give a molecule a false barrier to landing. The model has only the film's own surface and buries free carbon only where a quantity says so, so it can miss the decomposition that ends a real window. It assumes that by-products never return, so that an uphill cycle can run, that a dose of Si or B limits itself, and that just one layer of a compound film can react in a cycle, and mixes freely. It also assumes that H and a co-reactant's own species don't crowd the precursor's, though in DFT's layers they do. Many windows rest on that, so a note gives rev-vdW-DF2's value with shared crowding where it differs. Each cycle has its own list of steps, whose choice can change a carbon-bearing precursor's growth hundreds of times, and decide whether there is any. A full layer can jam, since a step's products need their whole size in it, which can give a false lack of growth. Growth can be very sensitive to those sizes: making one residue 7% smaller cut one cycle's a hundredfold, and giving fragments that differ only in H their own sizes, in place of one, moved some onsets by over 200 K, in several functionals alike. Growth counts as the film's where it's near its composition, the precursor doesn't go on depositing with its residues, and no one foreign solid stays favoured, with over one atom a nm² of its foreign elements on the face, through all the doses (in unlimited growth, the precursor's) of the last cycle, or of most of the last ones where they swing. One usually is after some dose, so a real film may be impure. Growth doesn't count as self-limited where a longer dose of the precursor, or of a co-reactant with Al or Zn, was found to raise the deposit steeply, to several layers. All four functionals put every checked deposition from a halide, a carbonyl or RuO4 too far uphill, by about half of its enthalpy's mean size, so a lack of growth, or etching, may be false even where they agree. This model missed our pass mark against published processes (70% of each outcome right, and temperatures within 50 K, better than guessing their median and 75% in order). So did an earlier version, whose cases guided its changes. It ran at its own doses, on flat faces, and is fitted to no case, but wasn't built blind to any. Growth counted, self-limited or not, at any temperature that the paper tried, unless one foreign solid stayed favoured. The figures are rev-vdW-DF2's. Its new cases are too few for a pass. Of 6 processes that grew the metal, it grew it in 3, but all of those are just old cases with one more dose. In 6 that grew an oxide or a nitride, it grew no metal, but nothing else either. For 7 precursors, its temperatures of decomposition were a mean 219 K from the published ones (42% of the absolute temperature; +162 K with its sign), or 120 K (23%; +40 K) if their carbon can become graphite, against 85 K for guessing their median. Many of the published ones are only upper bounds, and one is disputed. On the old cases, which are no test of the changes, it grew the metal in 19 of the 24 that did (RPBE in 4, and rev-vdW-DF2 in 2 if every adsorbate crowds every other), and wrongly in 3 of the 11 that didn't. It was off by 78 K (16%; +58 K) in 18 lowest reported temperatures of growth, against 47 K for guessing, and by 267 K (50%; +255 K) in 8 of decomposition, or 126 K (24%; +37 K) with graphite, against 86 K. Temperatures outside 50 to 650 °C count as those ends, and without graphite 9 of the 15 precursors didn't decompose below 650 °C. Most of the processes that grew the metal burn the ligands of Ru, Rh or Ir, and none confirms the model's growth from a chloride, or of a silicide or an aluminide. The model also missed our pass mark on published processes for Co, Cu, Ni, Pt, W and four nitrides, with no silicide or aluminide among them. They were listed beforehand, but the model was then changed after runs on closely related cycles, and a few weren't calculated. In rev-vdW-DF2 it grew the metal in 13 of 15 that did (7 if every adsorbate crowds every other, and 4 in RPBE), though two of those were only a Cu precursor's own decomposition. The count stayed at 13 until more of nitrogen's steps were added, which made it 14, but that came after these results had been seen, so the gain is no test. It grew the metal in just 2 of 12 more that had been set aside as poorer tests. It grew a conducting nitride in 2 of 10 that did, and only from 450 °C. Of 28 that gave an oxide, another nitride or nothing, it wrongly grew the conductor in 11 (4 with that crowding), and nothing in 14. With O₂ or O₃ as the only co-reactant, all 12 processes of Co, Cu, Ni and W really gave oxides, but it gave the metal in 7. It was off by a mean 122 K (23% of the absolute temperature; +89 K with its sign) in 11 lowest reported temperatures of growth, most of all on the nitrides, against 79 K for guessing their median. In 11 temperatures of decomposition, many only bounds and none on Cu or Ni, it was off by 264 K (51%; +264 K), or 135 K (26%; +84 K) with graphite, against 66 K. Those figures count as 650 °C the 2 that didn't grow below that, and the 7 that didn't decompose (1 with graphite)."], "members": [{"member": "Si2Cl6 and then H2", "note": "In rev-vdW-DF2 at 300 to 400 °C a dose converts or removes nearly all of the main solid in the one layer within reach, so with a deeper reach it might go on. Near or below the simulated amounts of Cl*, DFT's layers rebuild the face or react, so their saturation is unsure, and a real face may go on reacting.", "rev-vdW-DF2": 0.0, "r²SCAN+rVV10": 0.0, "optB88-vdW": 0.0, "RPBE": 0.0}, {"member": "Si2H6", "rev-vdW-DF2": 0.0, "r²SCAN+rVV10": 0.0, "optB88-vdW": 0.0, "RPBE": 0.0}, {"member": "Si3H8", "rev-vdW-DF2": 0.0, "r²SCAN+rVV10": 0.0, "optB88-vdW": 0.0, "RPBE": 0.0}, {"member": "SiCl4 and then H2", "rev-vdW-DF2": 0.0, "r²SCAN+rVV10": 0.0, "optB88-vdW": 0.0, "RPBE": 0.0}, {"member": "SiH2Cl2", "rev-vdW-DF2": 0.0, "r²SCAN+rVV10": 0.0, "optB88-vdW": 0.0, "RPBE": 0.0}, {"member": "SiH2I2", "rev-vdW-DF2": 0.0, "r²SCAN+rVV10": 0.0, "optB88-vdW": 0.0, "RPBE": 0.0}, {"member": "SiH3CH3", "rev-vdW-DF2": 0.0, "r²SCAN+rVV10": 0.0, "optB88-vdW": 0.0, "RPBE": 0.0}, {"member": "SiH3Cl", "rev-vdW-DF2": 0.0, "r²SCAN+rVV10": 0.0, "optB88-vdW": 0.0, "RPBE": 0.0}, {"member": "SiH3N(CH3)2", "rev-vdW-DF2": 0.0, "r²SCAN+rVV10": 0.0, "optB88-vdW": 0.0, "RPBE": 0.0}, {"member": "SiH4", "rev-vdW-DF2": 0.0, "r²SCAN+rVV10": 0.0, "optB88-vdW": 0.0, "RPBE": 0.0}, {"member": "SiH4 and then H2", "rev-vdW-DF2": 0.0, "r²SCAN+rVV10": 0.0, "optB88-vdW": 0.0, "RPBE": 0.0}, {"member": "SiHCl3 and then H2", "note": "In rev-vdW-DF2 at 200 to 225 °C a dose converts or removes nearly all of the main solid in the one layer within reach, so with a deeper reach it might go on.", "rev-vdW-DF2": 0.0, "r²SCAN+rVV10": 0.0, "optB88-vdW": 0.0, "RPBE": 0.0}], "agreement": {"margin": 25.0, "all methods but RPBE": {"on_each_member's_sign": {"agree": 0, "disagree": 0, "too_close_to_tell": 12}, "on_each_pair's_order": {"agree": 0, "disagree": 0, "too_close_to_tell": 66}}, "all methods": {"on_each_member's_sign": {"agree": 0, "disagree": 0, "too_close_to_tell": 12}, "on_each_pair's_order": {"agree": 0, "disagree": 0, "too_close_to_tell": 66}}, "r²SCAN+rVV10 against rev-vdW-DF2": {"on_each_member's_sign": {"agree": 0, "disagree": 0, "too_close_to_tell": 12}, "on_each_pair's_order": {"agree": 0, "disagree": 0, "too_close_to_tell": 66}, "mean_difference": 0.0, "mean_absolute_difference_as_percent_of_the_mean_size": null, "mean_absolute_difference_in_changes_between_members_as_percent_of_their_mean_size": null}, "optB88-vdW against rev-vdW-DF2": {"on_each_member's_sign": {"agree": 0, "disagree": 0, "too_close_to_tell": 12}, "on_each_pair's_order": {"agree": 0, "disagree": 0, "too_close_to_tell": 66}, "mean_difference": 0.0, "mean_absolute_difference_as_percent_of_the_mean_size": null, "mean_absolute_difference_in_changes_between_members_as_percent_of_their_mean_size": null}, "RPBE against rev-vdW-DF2": {"on_each_member's_sign": {"agree": 0, "disagree": 0, "too_close_to_tell": 12}, "on_each_pair's_order": {"agree": 0, "disagree": 0, "too_close_to_tell": 66}, "mean_difference": 0.0, "mean_absolute_difference_as_percent_of_the_mean_size": null, "mean_absolute_difference_in_changes_between_members_as_percent_of_their_mean_size": null}}}]}